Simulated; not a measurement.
{"material": "F-43m CuBr(110) on F-43m GaN(110)", "family": "junctions of semiconductors and insulators", "design": {"substrate": "GaN F-43m", "film": "CuBr", "fit": 1}, "method": "One abrupt interface between two stoichiometric slabs in vacuum, at 0 K, with the film strained to the substrate. Indices are on the axes of each space group's standard setting. Each crystal was relaxed beforehand in r²SCAN+rVV10 in VASP. The learned potential PET-MAD ranked its faces and endings, and with D3 chose the arrangement, and but for magnetic metals and some other magnets set the film's thinning and inner displacements and each slab's far face, which DFT holds as they are. r²SCAN+rVV10 in our DFT code (PAW, 480 eV, dipole correction) relaxed up to 6 Å on each side of the interface, and the same atoms of each slab alone, for up to three pairs of endings. The values are those of the pair with the highest work of separation less the cost of its two cuts, which is the potential's less what the bare slabs gain in DFT. Band edges are those of the unstrained bulk crystals in HSE06, plus any spin–orbit shift from r²SCAN in VASP, lined up by the atoms' potentials in each slab's middle, and followed to the interface along any field there.", "check_against_measurements": {"summary": "The valence offsets were compared with published measurements on 103 pairs, whatever face was measured, and the conduction offsets on 40, many of them derived from measured gaps. They were 0.91 and 0.93 eV off (root mean square). Half of the valence offsets were within 0.38 eV, but 19 missed by over 1 eV, and the worst by 3.9 eV. Sorted afterwards, those with a face that is said to be made neutral by a partly filled plane, or with a warning of a field, did no better than predicting no change, and those with a gap of over 6 eV were about 1.2 eV off. The work and the dipole are unchecked. About a fifth of the library was added after this comparison: most of its magnets, ordered alloys and semimetals, every crystal of over 24 atoms, and those with Pr, Nd or a noble gas.", "properties": {"valence offset": {"bar": "missed, with a mean error in a change of 0.92 eV, against a bar of 0.35 and 1.76 for predicting no change", "least_change_taken_as_resolved": "0.95 eV"}, "conduction offset": {"bar": "missed, with a mean error in a change of 0.70 eV, against a bar of 0.35 and 1.42 for predicting no change", "least_change_taken_as_resolved": "0.95 eV"}}}, "known_limit": "Our DFT code often warns that a k-mesh, which is shifted off Γ, lacks the crystal's symmetry. For 107 bulk crystals with that warning, the HSE06 gaps were within 0.1 eV of VASP's. Its effect on the slabs is untested.", "warnings": ["Nothing tests how far the two crystals would react in time, or whether this interface could be grown. Other faces, endings or oxygen contents can give very different values."], "caution": "Some of these results are doubtful; see the notes after them.", "substrate": {"formula": "GaN", "space_group": "F-43m", "lattice_lengths_A": [4.497, 4.497, 4.497], "face": "(110)", "cells_in_the_ending": 1, "outer_planes_before_relaxing": "GaN, GaN at 1.6 Å", "on_the_relaxed_bare_face": "each element's outermost atom lies at a depth of 0.0 Å for N and 0.2 Å for Ga", "hse06_gap_eV": 3.0, "r2scan_rvv10_gap_without_spin_orbit_coupling_eV": 2.14, "spin_orbit_coupling_included": true, "bare_ionisation_energy_eV": 6.66, "bare_electron_affinity_eV": 3.66}, "film": {"formula": "CuBr", "space_group": "F-43m", "lattice_lengths_A": [5.624, 5.624, 5.624], "face": "(110)", "cells_in_the_ending": 1, "outer_planes_before_relaxing": "CuBr, CuBr at 2.0 Å", "on_the_relaxed_bare_face": "each element's outermost atom lies at a depth of 0.0 Å for Br and 1.3 Å for Cu", "note": "The lattice lengths are the unstrained crystal's, and the bare levels the strained film's.", "hse06_gap_eV": 2.19, "r2scan_rvv10_gap_without_spin_orbit_coupling_eV": 0.88, "spin_orbit_coupling_included": true, "bare_ionisation_energy_eV": 5.83, "bare_electron_affinity_eV": 3.64}, "fit": "2 cells of CuBr(110) on 3 of GaN(110), with [001] along [1-1-2], in 42.9 Å² and 120 atoms; the film is strained by −2.1% and −2.1% in the plane and +2.5% along its normal", "values": {"valence_offset_eV": 1.99, "conduction_offset_eV": 1.17, "work_of_separation_J_per_m2": 0.83, "shortest_distance_across_A": 1.85, "interface_dipole_eV": 1.15, "alignment": "staggered (type II), with the lower conduction edge in GaN and the higher valence edge in CuBr"}, "standard_errors": {"valence_offset_eV": 0.2, "conduction_offset_eV": 0.2, "interface_dipole_eV": 0.2}, "definitions": {"valence_offset_eV": "The film's valence edge less the substrate's.", "conduction_offset_eV": "The film's conduction edge less the substrate's.", "work_of_separation_J_per_m2": "The energy to part the interface into two relaxed slabs, with the film still strained.", "shortest_distance_across_A": "The shortest distance between an atom of the substrate and one of the film.", "interface_dipole_eV": "How far joining raises the film's levels against the substrate's, from where a common vacuum level puts them.", "standard_errors": "Rough allowances for tied endings, a field in a slab, charge in r²SCAN's bands or a semimetal's gap on the k-mesh. They aren't statistical, and leave out the method's own error."}, "search": ["the learned potential PET-MAD, with D3's dispersion, relaxed 32 placings, and has a work of separation of 0.85 J/m² for this one", "GaN ends, before relaxing and in one cell of its face, in GaN, GaN at 1.6 Å", "CuBr ends, before relaxing and in one cell of its face, in CuBr, CuBr at 2.0 Å"], "other_endings": [], "bonding": "shortest distance across 1.85 Å (Cu–N, the film's atom first); contacts within 1.17 times their covalent radii and 0.7 Å of both atoms' shortest: Cu–N 4.7 per nm² at 1.85–1.87 Å, Br–Ga 2.3 per nm² at 2.44 Å", "structure": {"cell_A": [[3.18, 4.497, 0.0], [-6.359, 4.497, 0.0], [0.0, 0.0, 56.0]], "symbols": "Ga N Ga N Ga N Ga N Ga N Ga N Ga N Ga N Ga N Ga N Ga N Ga N Ga N Ga N Ga N Ga N Ga N Ga N Ga N Ga N Ga N Ga N Ga N Ga N Ga N Ga N Ga N Ga N Ga N Ga N Ga N Ga N Ga N Ga N Ga N Ga N Cu Br Cu Br Cu Br Cu Br Cu Br Cu Br Cu Br Cu Br Cu Br Cu Br Cu Br Cu Br Cu Br Cu Br Cu Br Cu Br Cu Br Cu Br Cu Br Cu Br Cu Br Cu Br Cu Br Cu Br", "substrate_atoms": 72, "positions_from_the_learned_potential_A": [[-1.59, 6.96, 6.75], [-3.18, 3.36, 6.52], [-3.18, 4.51, 8.08], [-1.59, 5.61, 8.12], [-1.59, 6.75, 9.73], [-3.18, 7.88, 9.7], [-3.18, 4.5, 11.3], [-1.59, 5.62, 11.3], [-1.59, 6.74, 12.89], [-3.18, 7.87, 12.89], [-0.0, 4.5, 14.48], [-1.59, 5.62, 14.48], [-1.59, 6.74, 16.07], [-3.18, 3.37, 16.07], [-3.18, 4.5, 17.66], [-1.59, 5.62, 17.66], [-1.59, 6.74, 19.23], [-3.18, 7.86, 19.24], [-3.18, 4.5, 20.83], [-1.59, 5.62, 20.83], [-1.58, 6.74, 22.42], [-3.17, 7.85, 22.41], [-3.2, 4.58, 24.0], [-1.58, 5.56, 23.97], [1.59, 2.47, 6.75], [-3.18, 7.86, 6.52], [0.0, 0.02, 8.08], [-4.77, 5.61, 8.12], [1.59, 2.26, 9.73], [0.0, 3.38, 9.7], [0.0, 0.0, 11.3], [-4.77, 5.62, 11.3], [1.59, 2.25, 12.89], [0.0, 3.37, 12.89], [-3.18, 4.5, 14.48], [-4.77, 5.62, 14.48], [1.59, 2.25, 16.07], [-3.18, 7.87, 16.07], [0.0, 0.0, 17.66], [-4.77, 5.62, 17.66], [1.59, 2.25, 19.23], [-0.0, 3.37, 19.24], [-0.0, 0.01, 20.79], [-4.77, 5.62, 20.82], [1.59, 2.27, 22.38], [-0.01, 3.36, 22.41], [-0.04, 0.17, 23.8], [-4.79, 5.64, 23.97], [-1.59, 2.47, 6.75], [0.0, 3.36, 6.52], [0.0, 4.51, 8.08], [1.59, 5.61, 8.12], [-1.59, 2.26, 9.73], [-3.18, 3.38, 9.7], [-0.0, 4.5, 11.3], [-1.59, 1.12, 11.3], [-1.59, 2.25, 12.89], [-3.18, 3.37, 12.89], [3.18, 4.5, 14.48], [1.59, 5.62, 14.48], [-1.59, 2.25, 16.07], [-0.0, 3.37, 16.07], [-0.0, 4.5, 17.66], [-1.59, 1.12, 17.66], [-1.59, 2.25, 19.24], [-3.18, 3.37, 19.25], [-0.0, 4.5, 20.81], [-1.6, 1.13, 20.83], [-1.61, 2.25, 22.45], [-3.19, 3.38, 22.46], [0.05, 4.58, 23.89], [1.59, 5.61, 24.0], [-0.29, 1.82, 48.16], [-5.39, 4.72, 49.48], [-2.82, 8.38, 47.37], [1.0, 3.66, 47.25], [0.05, 2.3, 45.57], [-5.51, 4.56, 45.11], [-3.2, 7.82, 43.25], [0.74, 3.27, 43.25], [-0.02, 2.2, 41.21], [-5.62, 4.39, 41.21], [-3.2, 7.82, 39.18], [0.74, 3.27, 39.18], [-0.02, 2.2, 37.14], [-5.62, 4.39, 37.14], [-3.2, 7.82, 35.1], [0.74, 3.27, 35.1], [-0.02, 2.2, 33.07], [-5.62, 4.39, 33.06], [-3.03, 7.97, 30.87], [0.82, 3.22, 31.04], [-0.03, 2.41, 28.83], [-5.82, 4.55, 28.8], [1.22, 2.33, 25.37], [0.55, 3.79, 26.92], [-3.47, 4.06, 48.16], [-2.21, 2.47, 49.48], [0.36, 6.13, 47.37], [-2.18, 5.91, 47.25], [-3.13, 4.55, 45.57], [-2.33, 2.31, 45.11], [-0.02, 5.57, 43.25], [-2.44, 5.52, 43.25], [-3.2, 4.45, 41.21], [-2.44, 2.14, 41.21], [-0.02, 5.57, 39.18], [-2.44, 5.52, 39.18], [-3.2, 4.45, 37.14], [-2.44, 2.14, 37.14], [-0.02, 5.57, 35.1], [-2.44, 5.52, 35.1], [-3.2, 4.45, 33.07], [-2.44, 2.14, 33.06], [0.01, 5.47, 31.03], [-2.44, 5.58, 31.09], [-3.8, 4.01, 29.85], [-2.44, 2.21, 29.16], [-1.19, 6.78, 25.3], [-3.26, 3.9, 26.37]], "relaxed_positions_A": [[-1.59, 6.96, 6.75], [-3.18, 3.36, 6.52], [-3.18, 4.51, 8.08], [-1.59, 5.61, 8.12], [-1.59, 6.75, 9.73], [-3.18, 7.88, 9.7], [-3.18, 4.5, 11.3], [-1.59, 5.62, 11.3], [-1.59, 6.74, 12.89], [-3.18, 7.87, 12.89], [0.0, 4.5, 14.48], [-1.59, 5.62, 14.48], [-1.59, 6.74, 16.07], [-3.18, 3.37, 16.07], [-3.18, 4.5, 17.66], [-1.59, 5.62, 17.66], [-1.58, 6.74, 19.24], [-3.18, 7.86, 19.24], [-3.17, 4.5, 20.84], [-1.58, 5.62, 20.83], [-1.56, 6.73, 22.43], [-3.16, 7.84, 22.4], [-3.19, 4.58, 24.02], [-1.56, 5.55, 23.98], [1.59, 2.47, 6.75], [-3.18, 7.86, 6.52], [0.0, 0.02, 8.08], [-4.77, 5.61, 8.12], [1.59, 2.26, 9.73], [0.0, 3.38, 9.7], [0.0, 0.0, 11.3], [-4.77, 5.62, 11.3], [1.59, 2.25, 12.89], [0.0, 3.37, 12.89], [-3.18, 4.5, 14.48], [-4.77, 5.62, 14.48], [1.59, 2.25, 16.07], [-3.18, 7.87, 16.07], [0.0, 0.0, 17.66], [-4.77, 5.62, 17.66], [1.59, 2.25, 19.23], [0.0, 3.37, 19.24], [0.0, 0.01, 20.8], [-4.76, 5.62, 20.81], [1.59, 2.26, 22.39], [-0.0, 3.36, 22.41], [-0.03, 0.15, 23.81], [-4.78, 5.63, 23.96], [-1.59, 2.47, 6.75], [0.0, 3.36, 6.52], [0.0, 4.51, 8.08], [1.59, 5.61, 8.12], [-1.59, 2.26, 9.73], [-3.18, 3.38, 9.7], [0.0, 4.5, 11.3], [-1.59, 1.12, 11.3], [-1.59, 2.25, 12.89], [-3.18, 3.37, 12.89], [3.18, 4.5, 14.48], [1.59, 5.62, 14.48], [-1.59, 2.25, 16.07], [0.0, 3.37, 16.07], [0.0, 4.5, 17.66], [-1.59, 1.12, 17.66], [-1.59, 2.25, 19.25], [-3.18, 3.37, 19.25], [0.0, 4.5, 20.83], [-1.59, 1.13, 20.83], [-1.6, 2.25, 22.47], [-3.18, 3.39, 22.46], [0.07, 4.55, 23.96], [1.6, 5.61, 24.0], [-0.3, 1.84, 48.14], [-5.41, 4.74, 49.45], [-2.84, 8.4, 47.34], [0.99, 3.69, 47.22], [0.03, 2.32, 45.55], [-5.53, 4.58, 45.09], [-3.22, 7.84, 43.23], [0.72, 3.29, 43.22], [-0.04, 2.22, 41.19], [-5.64, 4.42, 41.19], [-3.22, 7.84, 39.15], [0.72, 3.29, 39.15], [-0.04, 2.22, 37.11], [-5.64, 4.42, 37.11], [-3.22, 7.84, 35.08], [0.72, 3.29, 35.08], [-0.04, 2.22, 33.04], [-5.64, 4.42, 33.04], [-3.03, 8.01, 30.86], [0.82, 3.22, 30.98], [-0.09, 2.41, 28.84], [-5.82, 4.53, 28.75], [1.17, 2.34, 25.33], [0.48, 3.79, 26.86], [-3.48, 4.09, 48.14], [-2.23, 2.49, 49.45], [0.34, 6.16, 47.34], [-2.19, 5.93, 47.22], [-3.15, 4.57, 45.55], [-2.35, 2.33, 45.09], [-0.04, 5.59, 43.23], [-2.46, 5.54, 43.22], [-3.22, 4.47, 41.19], [-2.46, 2.17, 41.19], [-0.04, 5.59, 39.15], [-2.46, 5.54, 39.15], [-3.22, 4.47, 37.11], [-2.46, 2.17, 37.11], [-0.04, 5.59, 35.08], [-2.46, 5.54, 35.08], [-3.22, 4.47, 33.04], [-2.46, 2.17, 33.04], [-0.0, 5.47, 31.05], [-2.45, 5.6, 31.05], [-3.82, 4.01, 29.89], [-2.5, 2.19, 29.11], [-1.17, 6.76, 25.32], [-3.27, 3.92, 26.37]], "largest_force_eV_per_A": 0.026}, "notes_on_the_results": {"warnings": ["In r²SCAN's narrower gaps the two crystals' bands overlap, so charge that passes between them may make the offsets too small.", "The joined cell has rearranged, moving an atom of Cu in CuBr by 2.7 Å, and another search could end elsewhere.", "The crystals have begun to react or mix, and the values include that. These atoms have lost at least half of their shortest bonds to their own crystal, and are bonded to the other: 2 Cu of CuBr (from Br to N) and 1 Br of CuBr (from Cu to Ga).", "Alone, the slab of CuBr has rearranged, moving an atom of Cu by 1.2 Å. Its bare levels are that slab's, and the work is measured against it."]}, "run_times": ["structure search with the learned potential PET-MAD and D3 (120 atoms): 276 s on 16 vCPUs (AMD EPYC).", "r²SCAN+rVV10 potentials and edges of a bulk crystal in our DFT code, 2 runs (2 atoms): 6 s each on 16 vCPUs (AMD EPYC).", "HSE06 band edges of a bulk crystal in our DFT code, 2 runs (2 atoms): 4 to 6 s each on 16 vCPUs (AMD EPYC).", "r²SCAN+rVV10 relaxation of a slab in our DFT code, 3 runs (48 to 120 atoms): 55 to 666 s each on 16 vCPUs (AMD EPYC, Intel Xeon).", "r²SCAN+rVV10 single point of a slab in our DFT code, 3 runs (48 to 120 atoms): 41 to 220 s each on 16 vCPUs (AMD EPYC, Intel Xeon)."]}